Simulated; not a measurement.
{"subject": "Diffusion of Ru along the Σ7 (321)[-111] symmetric tilt boundary of Rh (fcc)", "series": ["Solutes and the host's own atoms diffusing along the Σ7 (321)[-111] symmetric tilt boundary of Rh (fcc), in which the moving element changes", "Diffusion of Ru along grain boundaries of Rh (fcc), in which the boundary changes", "Diffusion of Ru along the Σ7 (321)[-111] symmetric tilt boundary of metals, in which the host changes"], "method": "Plane-wave PAW r²SCAN, at a cutoff of 450 eV, with no spin–orbit coupling, zero-point energy, tunnelling or entropy. The periodic cell has 144 sites and one defect, 8.5 Å from its images. Its size is fixed, as are the atoms at its second boundary, 12.4 Å away. The perfect crystal's cell has 108 sites, and meshes that are about as dense. A learned potential proposed the defect's forms and the hops between them, some of several atoms at once, within about 4.5 Å of the boundary. An optimiser of ours then relaxed on r²SCAN's forces the forms that might be lowest, and the forms and saddles of the lowest routes, aiming at 0.03 eV/Å, on 5 k-points and with a Gaussian smearing of 0.25 eV. Those runs had no spin. It passed by those of the host's hops that the potential, corrected by the case's DFT results, put about 0.3 eV or more under their route's top. Hops in which atoms pass from site to site in a ring round the cell were left out. Each relaxed hop was traced from end to end, in steps that move no atom by more than about 1 Å, so a short one may have no points but its ends and its top. No frequencies were calculated. Each energy is a single point on 29 k-points, with a search for lower electronic states, extrapolated from a smearing of 0.15 eV. There the program solves a few k-points and interpolates to the rest, and the search's trials take a coarser mesh. The other methods are such single points on r²SCAN's deciding structures, on 29 k-points, scaled to their own volume of Rh: PBEsol (360 eV, lengths × 0.9943) and RPBE (360 eV, lengths × 1.0142). Lengths, charges and moments are r²SCAN's. A route is a chain of hops that carries Ru on without end, at least partly along the named direction, and its migration barrier is its highest point over that defect's lowest form. A guest and its vacancy or extra atom travel together, within about half the cell's width, so routes on which they part are left out. Each activation energy counts from the lowest state in its own cell, so where the boundary binds the mover it can have a higher one than the crystal and still carry more. An activation energy adds the cost of forming that defect from the lowest state of Ru in the same cell, with the host's atoms taken from or given to the perfect crystal.", "known_errors": "In random cases without a gap, a second search, twice as hard and on another potential, changed the easiest direction's value by 0.03 eV on average (2% of the mean value), and by over 0.1 eV in 4 of 32, and the other direction's by 0.02 eV on average (1% of the mean value), and by over 0.1 eV in 3 of 32. In tests, mostly of metals' grain boundaries, a new search in a cell of about twice the area changed the easiest direction's value by 0.15 eV on average (8% of the mean value), and by over 0.1 eV in 7 of 12, and the other direction's by 0.13 eV on average (6% of the mean value), and by over 0.1 eV in 3 of 11. One ordered boundary or interface at 0 K isn't a real one, which is more disordered and has many routes.", "lab_check": "This sort missed its lab check, of activation energies in metals. Differences between guests in one metal were off by 0.41 eV, or 148% of their measured size. Differences between metals' self-diffusion were off by 0.50 eV, or 54% of their measured size. Most guests' measurements are of the triple product, which includes segregation, and were compared with the route's top over the guest in the perfect crystal. The median of three of our higher-energy boundaries stood for a polycrystal. Each was taken in its easiest direction, though a real polycrystal needs the harder ones too.", "clean_boundary": {"method": "r²SCAN", "crystal": "fcc", "sigma": 7, "disorientation_deg": 38.21, "energy_J_m2": 1.349, "excess_volume_A": 0.25, "work_of_separation_J_m2": 4.01, "roomiest_hole_radius_A": 2.13, "roomiest_hole_radius_in_the_bulk_A": 1.9, "repeat_in_coincidence_cells": 1, "found_by": "A search of 1,778 trials on interatomic potentials, ranked by the learned PET-MAD, varied the grains' slide, the boundary's number of atoms and its repeat, at the crystal's composition. r²SCAN relaxed the lowest candidates, and this is the lowest of those that ended soundly, or the simplest that ties with it."}, "doubts": ["Some of these results are doubtful; see the notes after them."], "in_the_perfect_crystal": [{"defect": "Ru on a site", "searched": {"PET-MAD": {"starts": 5, "forms": 1}, "r²SCAN": {"forms": 1}}, "forms": [{"form": "A", "Ru": {"neighbours_A": {"Rh": [2.67, 2.67, 2.67, 2.67, 2.67, 2.67, 2.67, 2.67, 2.67, 2.67, 2.67, 2.67]}, "next_atom_beyond_those_A": 3.8, "Voronoi_volume_A3": 13.5, "from_the_nearest_Rh_site_A": 0.0, "Bader_charge_e": 0.25}, "over_the_lowest_form_eV": {"r²SCAN": 0.0}}], "lowest_form_over_the_lowest_state_of_Ru_here_eV": {"r²SCAN": 0.0, "PBEsol": 0.0, "RPBE": 0.0}}, {"defect": "Ru in place of Rh, with one Rh vacancy", "searched": {"PET-MAD": {"starts": 20, "forms": 5, "paths": 11}, "r²SCAN": {"forms": 5, "paths": 1}}, "forms": [{"form": "A", "Ru": {"neighbours_A": {"Rh": [2.66, 2.66, 2.66, 2.66, 2.67, 2.67, 2.68, 2.68, 2.68, 2.68, 2.69, 2.69]}, "next_atom_beyond_those_A": 3.79, "Voronoi_volume_A3": 13.6, "from_the_nearest_Rh_site_A": 0.02, "Bader_charge_e": 0.26}, "emptiest_Rh_site_before_it_was_emptied": {"neighbours_A": {"Rh": [2.69, 2.69, 2.69, 2.69, 2.69, 2.69, 2.69, 2.69, 2.69, 2.69, 2.69, 2.69]}, "next_atom_beyond_those_A": 3.8, "Voronoi_volume_A3": 13.7}, "nearest_atom_to_that_site_now_A": 2.64, "Ru_to_that_A": 5.35, "over_the_lowest_form_eV": {"r²SCAN": 0.0}}, {"form": "B", "Ru": {"neighbours_A": {"Rh": [2.66, 2.66, 2.66, 2.66, 2.67, 2.67, 2.67, 2.67, 2.69, 2.69, 2.69, 2.69]}, "next_atom_beyond_those_A": 3.8, "Voronoi_volume_A3": 13.5, "from_the_nearest_Rh_site_A": 0.02, "Bader_charge_e": 0.23}, "emptiest_Rh_site_before_it_was_emptied": {"neighbours_A": {"Rh": [2.69, 2.69, 2.69, 2.69, 2.69, 2.69, 2.69, 2.69, 2.69, 2.69, 2.69, 2.69]}, "next_atom_beyond_those_A": 3.8, "Voronoi_volume_A3": 13.7}, "nearest_atom_to_that_site_now_A": 2.64, "Ru_to_that_A": 3.78, "over_the_lowest_form_eV": {"r²SCAN": 0.02}}, {"form": "C", "Ru": {"neighbours_A": {"Rh": [2.67, 2.67, 2.67, 2.67, 2.67, 2.67, 2.67, 2.68, 2.68, 2.68, 2.69, 2.69]}, "next_atom_beyond_those_A": 3.8, "Voronoi_volume_A3": 13.5, "from_the_nearest_Rh_site_A": 0.0, "Bader_charge_e": 0.24}, "emptiest_Rh_site_before_it_was_emptied": {"neighbours_A": {"Rh": [2.69, 2.69, 2.69, 2.69, 2.69, 2.69, 2.69, 2.69, 2.69, 2.69, 2.69, 2.69]}, "next_atom_beyond_those_A": 3.8, "Voronoi_volume_A3": 13.7}, "nearest_atom_to_that_site_now_A": 2.64, "Ru_to_that_A": 4.65, "over_the_lowest_form_eV": {"r²SCAN": 0.05}}, {"form": "D", "Ru": {"neighbours_A": {"Rh": [2.63, 2.64, 2.64, 2.64, 2.66, 2.66, 2.66, 2.68, 2.68, 2.68, 2.68]}, "next_atom_beyond_those_A": 3.76, "Voronoi_volume_A3": 14.3, "from_the_nearest_Rh_site_A": 0.01, "Bader_charge_e": 0.25}, "emptiest_Rh_site_before_it_was_emptied": {"neighbours_A": {"Rh": [2.69, 2.69, 2.69, 2.69, 2.69, 2.69, 2.69, 2.69, 2.69, 2.69, 2.69, 2.69]}, "next_atom_beyond_those_A": 3.8, "Voronoi_volume_A3": 13.7}, "nearest_atom_to_that_site_now_A": 2.63, "Ru_to_that_A": 2.67, "over_the_lowest_form_eV": {"r²SCAN": 0.08}}], "lowest_form_over_the_lowest_state_of_Ru_here_eV": {"r²SCAN": 1.79, "PBEsol": 2.03, "RPBE": 1.68}, "main_hops": [{"hop": 1, "between_forms": ["D", "D"], "atoms_that_move_A": [["Ru", 2.66]], "Ru_at_the_top": {"neighbours_A": {"Rh": [2.44, 2.44, 2.44, 2.44, 2.88, 2.89, 2.9, 2.9]}, "next_atom_beyond_those_A": 3.53, "Voronoi_volume_A3": 17.0, "Bader_charge_e": 0.4, "moment_muB": 1.63}, "top_over_its_two_ends_eV": {"r²SCAN": [2.04, 2.04]}, "top_over_the_lowest_form_eV": {"r²SCAN": 2.12}}], "lowest_route_in_any_direction": {"hops_in_a_repeat": 4, "repeat_A": 2.69, "highest_hop": 1, "migration_barrier_eV": {"r²SCAN": 2.12, "PBEsol": 2.41, "RPBE": 2.08}}}, {"defect": "Ru as an interstitial, or on a site beside an interstitial Rh atom", "not_calculated": "The learned potential put this defect's forms, and any routes that it found, over 1 eV above another's."}], "at_the_boundary": [{"defect": "Ru on a site", "searched": {"PET-MAD": {"starts": 25, "forms": 9}, "r²SCAN": {"forms": 5}}, "forms": [{"form": "A", "Ru": {"height_A": 0.53, "neighbours_A": {"Rh": [2.46, 2.48, 2.53, 2.56, 2.57, 2.57, 2.58, 2.62, 2.65]}, "next_atom_beyond_those_A": 3.46, "Voronoi_volume_A3": 13.6, "from_the_nearest_Rh_site_A": 0.01, "Bader_charge_e": 0.24}, "over_the_lowest_form_eV": {"r²SCAN": 0.0}}, {"form": "B", "Ru": {"height_A": 3.93, "neighbours_A": {"Rh": [2.64, 2.66, 2.66, 2.67, 2.67, 2.67, 2.67, 2.68, 2.68, 2.68, 2.68, 2.69]}, "next_atom_beyond_those_A": 3.8, "Voronoi_volume_A3": 13.5, "from_the_nearest_Rh_site_A": 0.01, "Bader_charge_e": 0.25}, "over_the_lowest_form_eV": {"r²SCAN": 0.02}}, {"form": "C", "Ru": {"height_A": 4.44, "neighbours_A": {"Rh": [2.65, 2.66, 2.66, 2.67, 2.67, 2.67, 2.67, 2.67, 2.68, 2.68, 2.69, 2.69]}, "next_atom_beyond_those_A": 3.79, "Voronoi_volume_A3": 13.5, "from_the_nearest_Rh_site_A": 0.01, "Bader_charge_e": 0.24}, "over_the_lowest_form_eV": {"r²SCAN": 0.07}}], "lowest_form_over_the_lowest_state_of_Ru_here_eV": {"r²SCAN": 0.0, "PBEsol": 0.0, "RPBE": 0.0}}, {"defect": "Ru in place of Rh, with one Rh vacancy", "searched": {"PET-MAD": {"starts": 292, "forms": 264, "paths": 440}, "r²SCAN": {"forms": 22, "paths": 14, "further_tops_looked_at": 11}}, "forms": [{"form": "A", "Ru": {"height_A": 0.51, "neighbours_A": {"Rh": [2.48, 2.48, 2.53, 2.54, 2.55, 2.55, 2.56, 2.57, 2.63]}, "next_atom_beyond_those_A": 3.5, "Voronoi_volume_A3": 13.3, "from_the_nearest_Rh_site_A": 0.04, "Bader_charge_e": 0.24}, "emptiest_Rh_site_before_it_was_emptied": {"height_A": 0.52, "neighbours_A": {"Rh": [2.48, 2.52, 2.55, 2.58, 2.59, 2.6, 2.61, 2.64, 2.66]}, "next_atom_beyond_those_A": 3.45, "Voronoi_volume_A3": 14.0}, "nearest_atom_to_that_site_now_A": 2.13, "Ru_to_that_A": 3.43, "over_the_lowest_form_eV": {"r²SCAN": 0.0}}, {"form": "B", "Ru": {"height_A": 0.5, "neighbours_A": {"Rh": [2.46, 2.48, 2.52, 2.56, 2.57, 2.58, 2.58, 2.59, 2.6]}, "next_atom_beyond_those_A": 3.48, "Voronoi_volume_A3": 13.4, "from_the_nearest_Rh_site_A": 0.03, "Bader_charge_e": 0.23}, "emptiest_Rh_site_before_it_was_emptied": {"height_A": 0.52, "neighbours_A": {"Rh": [2.48, 2.52, 2.55, 2.58, 2.59, 2.6, 2.61, 2.64, 2.66]}, "next_atom_beyond_those_A": 3.45, "Voronoi_volume_A3": 14.0}, "nearest_atom_to_that_site_now_A": 2.18, "Ru_to_that_A": 3.46, "over_the_lowest_form_eV": {"r²SCAN": 0.04}}, {"form": "C", "Ru": {"height_A": 0.52, "neighbours_A": {"Rh": [2.46, 2.5, 2.5, 2.54, 2.56, 2.57, 2.58, 2.63, 2.64]}, "next_atom_beyond_those_A": 3.43, "Voronoi_volume_A3": 13.5, "from_the_nearest_Rh_site_A": 0.05, "Bader_charge_e": 0.23}, "emptiest_Rh_site_before_it_was_emptied": {"height_A": 0.52, "neighbours_A": {"Rh": [2.48, 2.52, 2.55, 2.58, 2.59, 2.6, 2.61, 2.64, 2.66]}, "next_atom_beyond_those_A": 3.45, "Voronoi_volume_A3": 14.0}, "nearest_atom_to_that_site_now_A": 2.16, "Ru_to_that_A": 4.61, "over_the_lowest_form_eV": {"r²SCAN": 0.08}}, {"form": "D", "Ru": {"height_A": 0.69, "neighbours_A": {"Rh": [2.61, 2.61, 2.67, 2.68, 2.72, 2.73, 2.74, 2.76, 2.79, 3.0, 3.24, 3.33]}, "next_atom_beyond_those_A": 3.76, "Voronoi_volume_A3": 16.2, "from_the_nearest_Rh_site_A": 0.21, "Bader_charge_e": 0.25, "moment_muB": 0.57}, "emptiest_Rh_site_before_it_was_emptied": {"height_A": 0.52, "neighbours_A": {"Rh": [2.48, 2.52, 2.55, 2.58, 2.59, 2.6, 2.61, 2.64, 2.66]}, "next_atom_beyond_those_A": 3.45, "Voronoi_volume_A3": 14.0}, "nearest_atom_to_that_site_now_A": 2.27, "Ru_to_that_A": 2.27, "over_the_lowest_form_eV": {"r²SCAN": 0.34}}, {"form": "E", "Ru": {"height_A": 0.43, "neighbours_A": {"Rh": [2.52, 2.54, 2.57, 2.58, 2.59, 2.62, 2.62, 2.63]}, "next_atom_beyond_those_A": 3.17, "Voronoi_volume_A3": 16.1, "from_the_nearest_Rh_site_A": 0.14, "Bader_charge_e": 0.26}, "emptiest_Rh_site_before_it_was_emptied": {"height_A": 0.85, "neighbours_A": {"Rh": [2.48, 2.52, 2.6, 2.62, 2.64, 2.68, 2.73, 2.77, 2.89, 2.91]}, "next_atom_beyond_those_A": 3.2, "Voronoi_volume_A3": 14.9}, "nearest_atom_to_that_site_now_A": 2.33, "Ru_to_that_A": 2.33, "over_the_lowest_form_eV": {"r²SCAN": 0.45}}, {"form": "F", "Ru": {"height_A": 1.43, "neighbours_A": {"Rh": [2.42, 2.58, 2.6, 2.62, 2.63, 2.63, 2.65, 2.66, 2.74, 2.92]}, "next_atom_beyond_those_A": 3.54, "Voronoi_volume_A3": 14.8, "from_the_nearest_Rh_site_A": 0.11, "Bader_charge_e": 0.23}, "emptiest_Rh_site_before_it_was_emptied": {"height_A": 0.85, "neighbours_A": {"Rh": [2.48, 2.52, 2.6, 2.62, 2.64, 2.68, 2.73, 2.77, 2.89, 2.91]}, "next_atom_beyond_those_A": 3.2, "Voronoi_volume_A3": 14.9}, "nearest_atom_to_that_site_now_A": 2.24, "Ru_to_that_A": 2.83, "over_the_lowest_form_eV": {"r²SCAN": 0.47}}, {"form": "G", "Ru": {"height_A": 0.82, "neighbours_A": {"Rh": [2.5, 2.5, 2.62, 2.62, 2.62, 2.66, 2.67, 2.76, 2.85, 2.86]}, "next_atom_beyond_those_A": 3.16, "Voronoi_volume_A3": 14.7, "from_the_nearest_Rh_site_A": 0.04, "Bader_charge_e": 0.23}, "emptiest_Rh_site_before_it_was_emptied": {"height_A": 0.85, "neighbours_A": {"Rh": [2.48, 2.52, 2.6, 2.62, 2.64, 2.68, 2.73, 2.77, 2.89, 2.91]}, "next_atom_beyond_those_A": 3.2, "Voronoi_volume_A3": 14.9}, "nearest_atom_to_that_site_now_A": 2.26, "Ru_to_that_A": 3.69, "over_the_lowest_form_eV": {"r²SCAN": 0.48}}, {"form": "H", "Ru": {"height_A": 0.9, "neighbours_A": {"Rh": [2.44, 2.47, 2.59, 2.59, 2.6, 2.69, 2.72, 2.74, 2.92]}, "next_atom_beyond_those_A": 3.31, "Voronoi_volume_A3": 15.5, "from_the_nearest_Rh_site_A": 0.1, "Bader_charge_e": 0.25}, "emptiest_Rh_site_before_it_was_emptied": {"height_A": 1.38, "neighbours_A": {"Rh": [2.55, 2.61, 2.63, 2.66, 2.68, 2.68, 2.72, 2.72, 2.73, 2.74, 2.91]}, "next_atom_beyond_those_A": 3.59, "Voronoi_volume_A3": 14.5}, "nearest_atom_to_that_site_now_A": 2.36, "Ru_to_that_A": 2.59, "over_the_lowest_form_eV": {"r²SCAN": 0.62}}, {"form": "I", "Ru": {"height_A": 0.91, "neighbours_A": {"Rh": [2.44, 2.45, 2.58, 2.59, 2.59, 2.66, 2.67, 2.78, 2.83, 3.12]}, "next_atom_beyond_those_A": 3.53, "Voronoi_volume_A3": 15.1, "from_the_nearest_Rh_site_A": 0.12, "Bader_charge_e": 0.24}, "emptiest_Rh_site_before_it_was_emptied": {"height_A": 1.38, "neighbours_A": {"Rh": [2.55, 2.61, 2.63, 2.66, 2.68, 2.68, 2.72, 2.72, 2.73, 2.74, 2.91]}, "next_atom_beyond_those_A": 3.59, "Voronoi_volume_A3": 14.5}, "nearest_atom_to_that_site_now_A": 2.28, "Ru_to_that_A": 2.83, "over_the_lowest_form_eV": {"r²SCAN": 0.66}}], "lowest_form_over_the_lowest_state_of_Ru_here_eV": {"r²SCAN": 1.01, "PBEsol": 1.08, "RPBE": 0.9}, "main_hops": [{"hop": 1, "between_forms": ["D", "E"], "atoms_that_move_A": [["Ru", 2.13]], "Ru_at_the_top": {"height_A": 0.16, "neighbours_A": {"Rh": [2.55, 2.55, 2.6, 2.61, 2.64, 2.78, 2.84, 2.99, 3.12, 3.14]}, "next_atom_beyond_those_A": 3.25, "Voronoi_volume_A3": 16.8, "Bader_charge_e": 0.3, "moment_muB": 1.42}, "top_over_its_two_ends_eV": {"r²SCAN": [0.53, 0.42]}, "top_over_the_lowest_form_eV": {"r²SCAN": 0.87}}, {"hop": 2, "between_forms": ["one that isn't listed", "H"], "atoms_that_move_A": [["Rh", 2.29]], "Rh_at_the_top": {"height_A": 0.65, "neighbours_A": {"Ru": [2.44], "Rh": [2.55, 2.6, 2.66, 2.66, 2.76, 2.82]}, "next_atom_beyond_those_A": 3.12, "Voronoi_volume_A3": 16.5, "Bader_charge_e": 0.01}, "top_over_the_lowest_form_eV": {"r²SCAN": 1.02}}, {"hop": 3, "between_forms": ["G", "H"], "atoms_that_move_A": [["Rh", 2.84]], "Rh_at_the_top": {"height_A": 0.61, "neighbours_A": {"Rh": [2.42, 2.52, 2.66, 2.7, 2.75, 2.99], "Ru": [2.57]}, "next_atom_beyond_those_A": 3.21, "Voronoi_volume_A3": 17.2, "Bader_charge_e": 0.01}, "top_over_its_two_ends_eV": {"r²SCAN": [0.56, 0.42]}, "top_over_the_lowest_form_eV": {"r²SCAN": 1.04}}, {"hop": 4, "between_forms": ["one that isn't listed", "one that isn't listed"], "atoms_that_move_A": [["Rh", 2.16]], "Rh_at_the_top": {"height_A": 0.5, "neighbours_A": {"Rh": [2.36, 2.47, 2.5]}, "next_atom_beyond_those_A": 2.75, "Voronoi_volume_A3": 17.4, "Bader_charge_e": 0.04}, "top_over_the_lowest_form_eV": {"r²SCAN": 1.05}}, {"hop": 5, "between_forms": ["F", "I"], "atoms_that_move_A": [["Ru", 2.93]], "Ru_at_the_top": {"height_A": 0.55, "neighbours_A": {"Rh": [2.35, 2.5, 2.56, 2.59, 2.67, 2.73, 2.92]}, "next_atom_beyond_those_A": 3.12, "Voronoi_volume_A3": 16.6, "Bader_charge_e": 0.29, "moment_muB": 0.88}, "top_over_its_two_ends_eV": {"r²SCAN": [0.73, 0.53]}, "top_over_the_lowest_form_eV": {"r²SCAN": 1.2}}, {"hop": 6, "between_forms": ["one that isn't listed", "one that isn't listed"], "atoms_that_move_A": [["Ru", 1.5]], "Ru_at_the_top": {"height_A": 0.7, "neighbours_A": {"Rh": [2.43, 2.53, 2.54, 2.61, 2.61, 2.71]}, "next_atom_beyond_those_A": 3.0, "Voronoi_volume_A3": 16.1, "Bader_charge_e": 0.3, "moment_muB": 1.15}, "top_over_the_lowest_form_eV": {"r²SCAN": 1.22}}], "lowest_route_along_[-111]": {"hops_in_a_repeat": 34, "repeat_A": {"[-111]": 6.58, "[1-45]": 0.0}, "highest_hop": 4, "migration_barrier_eV": {"r²SCAN": 1.05, "PBEsol": 1.12, "RPBE": 0.97}}, "lowest_route_along_[1-45]": {"hops_in_a_repeat": 18, "repeat_A": {"[-111]": 4.39, "[1-45]": 4.1}, "highest_hop": 6, "migration_barrier_eV": {"r²SCAN": 1.22, "PBEsol": 1.29, "RPBE": 1.15}}}, {"defect": "Ru as an interstitial, or on a site beside an interstitial Rh atom", "searched": {"PET-MAD": {"starts": 173, "forms": 27, "paths": 254}, "r²SCAN": {"forms": 5, "paths": 6, "further_tops_looked_at": 3}}, "forms": [{"form": "A", "Ru": {"height_A": 0.44, "neighbours_A": {"Rh": [2.36, 2.39, 2.4, 2.43, 2.44, 2.45, 2.52, 2.57, 2.58]}, "next_atom_beyond_those_A": 3.34, "Voronoi_volume_A3": 11.9, "from_the_nearest_Rh_site_A": 2.04, "Bader_charge_e": 0.24}, "over_the_lowest_form_eV": {"r²SCAN": 0.0}}, {"form": "B", "Ru": {"height_A": 1.07, "neighbours_A": {"Rh": [2.39, 2.5, 2.5, 2.57, 2.58, 2.63, 2.7, 2.75, 2.81, 3.0, 3.01]}, "next_atom_beyond_those_A": 3.32, "Voronoi_volume_A3": 14.1, "from_the_nearest_Rh_site_A": 0.29, "Bader_charge_e": 0.26}, "Rh_atom_farthest_off_a_site": {"height_A": 0.43, "neighbours_A": {"Rh": [2.39, 2.42, 2.44, 2.46, 2.48, 2.53, 2.59, 2.6], "Ru": [2.39]}, "next_atom_beyond_those_A": 3.34, "Voronoi_volume_A3": 12.1, "from_the_nearest_Rh_site_A": 2.04}, "Ru_to_that_A": 2.39, "host_atoms_well_off_their_sites": 1, "over_the_lowest_form_eV": {"r²SCAN": 0.12}}, {"form": "C", "Ru": {"height_A": 0.59, "neighbours_A": {"Rh": [2.39, 2.43, 2.52, 2.55, 2.59, 2.59, 2.62, 2.75, 2.85, 2.89]}, "next_atom_beyond_those_A": 3.28, "Voronoi_volume_A3": 13.6, "from_the_nearest_Rh_site_A": 0.21, "Bader_charge_e": 0.23}, "Rh_atom_farthest_off_a_site": {"height_A": 0.45, "neighbours_A": {"Rh": [2.38, 2.41, 2.41, 2.46, 2.47, 2.54, 2.59, 2.6], "Ru": [2.43]}, "next_atom_beyond_those_A": 3.31, "Voronoi_volume_A3": 12.1, "from_the_nearest_Rh_site_A": 2.04}, "Ru_to_that_A": 2.43, "host_atoms_well_off_their_sites": 1, "over_the_lowest_form_eV": {"r²SCAN": 0.16}}, {"form": "D", "Ru": {"height_A": 1.12, "neighbours_A": {"Rh": [2.43, 2.44, 2.57, 2.58, 2.58, 2.64, 2.66, 2.66, 2.71, 2.72]}, "next_atom_beyond_those_A": 3.39, "Voronoi_volume_A3": 13.8, "from_the_nearest_Rh_site_A": 0.38, "Bader_charge_e": 0.25}, "Rh_atom_farthest_off_a_site": {"height_A": 0.42, "neighbours_A": {"Rh": [2.38, 2.4, 2.42, 2.44, 2.48, 2.54, 2.59, 2.6], "Ru": [2.44]}, "next_atom_beyond_those_A": 3.35, "Voronoi_volume_A3": 12.1, "from_the_nearest_Rh_site_A": 2.03}, "Ru_to_that_A": 2.44, "host_atoms_well_off_their_sites": 1, "over_the_lowest_form_eV": {"r²SCAN": 0.23}}], "lowest_form_over_the_lowest_state_of_Ru_here_eV": {"r²SCAN": 1.66, "PBEsol": 1.78, "RPBE": 1.47}, "main_hops": [{"hop": 1, "between_forms": ["A", "D"], "atoms_that_move_A": [["Ru", 2.26], ["Rh", 2.14]], "Ru_at_the_top": {"height_A": 0.04, "neighbours_A": {"Rh": [2.34, 2.39, 2.44, 2.53, 2.59, 2.61, 2.74, 2.94]}, "next_atom_beyond_those_A": 3.1, "Voronoi_volume_A3": 14.5, "Bader_charge_e": 0.28}, "top_over_its_two_ends_eV": {"r²SCAN": [1.08, 0.84]}, "top_over_the_lowest_form_eV": {"r²SCAN": 1.08}}, {"hop": 2, "between_forms": ["D", "B"], "atoms_that_move_A": [["Rh", 2.52], ["Rh", 2.11]], "Rh_at_the_top": {"height_A": 0.54, "neighbours_A": {"Rh": [2.38, 2.39, 2.49, 2.54, 2.6, 2.65, 2.79, 2.88, 2.9], "Ru": [2.4]}, "next_atom_beyond_those_A": 3.21, "Voronoi_volume_A3": 13.5, "Bader_charge_e": -0.04}, "top_over_its_two_ends_eV": {"r²SCAN": [1.28, 1.4]}, "top_over_the_lowest_form_eV": {"r²SCAN": 1.51}}, {"hop": 3, "between_forms": ["D", "C"], "atoms_that_move_A": [["Ru", 2.35], ["Rh", 2.26], ["Rh", 2.11]], "Ru_at_the_top": {"height_A": 0.04, "neighbours_A": {"Rh": [2.58, 2.62, 2.66, 2.67, 2.69, 2.7, 2.72, 2.75, 2.92, 3.06, 3.09]}, "next_atom_beyond_those_A": 3.57, "Voronoi_volume_A3": 15.9, "Bader_charge_e": 0.27, "moment_muB": 0.94}, "top_over_its_two_ends_eV": {"r²SCAN": [1.37, 1.44]}, "top_over_the_lowest_form_eV": {"r²SCAN": 1.61}}], "lowest_route_along_[-111]": {"hops_in_a_repeat": 6, "repeat_A": {"[-111]": 6.58, "[1-45]": 0.0}, "highest_hop": 2, "migration_barrier_eV": {"r²SCAN": 1.51, "PBEsol": 1.57, "RPBE": 1.34}}, "lowest_route_along_[1-45]": {"hops_in_a_repeat": 3, "repeat_A": {"[-111]": 2.19, "[1-45]": 4.11}, "highest_hop": 3, "migration_barrier_eV": {"r²SCAN": 1.61, "PBEsol": 1.62, "RPBE": 1.49}}}], "result": {"in the perfect crystal": {"carried_in_r²SCAN_by": "Ru in place of Rh, with one Rh vacancy", "activation_energy_eV": {"r²SCAN": 3.91, "PBEsol": 4.44, "RPBE": 3.76}}, "along [-111]": {"carried_in_r²SCAN_by": "Ru in place of Rh, with one Rh vacancy", "activation_energy_eV": {"r²SCAN": 2.06, "PBEsol": 2.19, "RPBE": 1.87}}, "along [1-45]": {"carried_in_r²SCAN_by": "Ru in place of Rh, with one Rh vacancy", "activation_energy_eV": {"r²SCAN": 2.23, "PBEsol": 2.36, "RPBE": 2.05}}, "segregation_energy_eV_negative_if_bound": {"r²SCAN": -0.05, "PBEsol": -0.03, "RPBE": -0.04}, "easiest_top_over_the_lowest_state_in_the_perfect_crystal_eV": {"r²SCAN": 2.01, "PBEsol": 2.16, "RPBE": 1.83}, "easiest_direction_less_the_perfect_crystal_eV": {"r²SCAN": -1.86, "PBEsol": -2.25, "RPBE": -1.89}, "agreement": "The methods agree on the sign. In r²SCAN, PBEsol and RPBE the activation energy is lower along the boundary. They span 0.39 eV, or 17% of the largest.", "with_the_segregation_energy_counted": {"about": "That difference plus the segregation energy is the change in the activation energy of the flux of Ru, while it's dilute and in equilibrium with the perfect crystal. A strongly bound one soon fills its sites, and then gains less.", "easiest_direction_less_the_perfect_crystal_eV": {"r²SCAN": -1.91, "PBEsol": -2.28, "RPBE": -1.93}, "agreement": "The methods agree on the sign. In r²SCAN, PBEsol and RPBE that flux has a lower activation energy along the boundary. They span 0.37 eV, or 16% of the largest."}, "log10_rates": {"about": "The common logarithm of (kT/h) exp(−E/kT), per second, with that activation energy as E. The prefactor is assumed, and entropies and correlation are left out, so it may be off by a few powers of ten.", "at_100_C": {"easiest direction": {"r²SCAN": -14.9, "PBEsol": -16.7, "RPBE": -12.4, "spread": 4.3}, "perfect crystal": {"r²SCAN": -39.9, "PBEsol": -47.1, "RPBE": -37.9, "spread": 9.2}}, "at_400_C": {"easiest direction": {"r²SCAN": -2.3, "PBEsol": -3.2, "RPBE": -0.9, "spread": 2.3}, "perfect crystal": {"r²SCAN": -16.1, "PBEsol": -20.1, "RPBE": -15.0, "spread": 5.1}}}}, "structures": {"of": "Ru in place of Rh, with one Rh vacancy, at the boundary, relaxed in r²SCAN", "cell_A": [[8.7772, -4.1051, 0.0], [2.1943, 8.2103, 0.0], [0.0, 0.0, 24.8754]], "boundary_at_z_A": 12.44, "symbols": "Rh Rh Rh Rh Rh Rh Rh Rh Rh Rh Rh Rh Rh Rh Rh Rh Rh Rh Rh Rh Rh Rh Rh Rh Rh Rh Rh Rh Rh Rh Rh Rh Rh Rh Rh Rh Rh Rh Rh Rh Rh Rh Rh Rh Rh Rh Rh Rh Rh Rh Rh Rh Rh Rh Rh Rh Rh Rh Rh Rh Rh Rh Rh Rh Rh Rh Rh Rh Rh Rh Rh Rh Rh Rh Rh Rh Rh Rh Rh Rh Rh Rh Rh Rh Rh Rh Rh Rh Rh Rh Rh Rh Rh Rh Rh Rh Rh Rh Rh Rh Rh Rh Rh Rh Rh Rh Rh Rh Rh Rh Rh Rh Rh Rh Rh Rh Rh Rh Rh Rh Rh Rh Rh Rh Rh Rh Rh Rh Rh Rh Rh Rh Rh Rh Rh Rh Rh Rh Rh Rh Rh Rh Ru", "lowest_form_A": [[2.66, 3.67, 0.52], [0.66, 5.29, 0.85], [0.54, 2.43, 1.38], [-1.68, 3.95, 1.9], [1.61, 3.95, 22.97], [1.64, 6.53, 23.5], [-0.44, 1.18, 24.03], [-0.63, 3.67, 24.35], [9.25, 3.67, 0.52], [7.24, 5.29, 0.85], [7.12, 2.43, 1.38], [4.9, 3.95, 1.9], [8.19, 3.95, 22.97], [8.22, 6.53, 23.5], [6.14, 1.18, 24.03], [5.96, 3.67, 24.35], [7.05, 7.78, 0.52], [5.04, 9.39, 0.85], [4.93, 6.53, 1.38], [2.71, 8.06, 1.9], [6.0, 8.06, 22.97], [6.02, 10.64, 23.5], [3.95, 5.29, 24.03], [3.76, 7.78, 24.35], [2.75, 5.43, 2.44], [2.74, 2.77, 2.96], [0.54, 4.24, 3.42], [0.55, 1.61, 3.95], [-1.64, 3.08, 4.46], [2.75, 4.53, 4.99], [0.56, 6.0, 5.48], [0.55, 3.36, 5.97], [0.56, 0.74, 6.5], [2.75, 6.31, 6.98], [2.76, 3.66, 7.51], [0.56, 5.12, 8.02], [0.57, 2.49, 8.54], [-1.63, 3.96, 9.05], [2.77, 5.41, 9.52], [2.79, 2.77, 10.12], [0.61, 4.26, 10.58], [0.55, 1.66, 11.06], [2.65, 7.01, 11.59], [-0.51, 4.56, 12.95], [1.51, 2.93, 13.23], [1.61, 5.81, 13.76], [3.88, 4.27, 14.25], [-0.6, 2.77, 14.82], [-0.58, 5.47, 15.34], [1.62, 3.97, 15.8], [1.63, 6.6, 16.34], [3.81, 5.13, 16.84], [-0.56, 3.68, 17.36], [1.62, 2.22, 17.89], [1.63, 4.85, 18.36], [1.62, 7.47, 18.9], [-0.56, 1.9, 19.39], [-0.56, 4.54, 19.89], [1.64, 3.08, 20.42], [1.63, 5.72, 20.93], [3.82, 4.25, 21.46], [-0.57, 2.78, 21.92], [-0.55, 5.44, 22.44], [9.33, 5.44, 2.43], [9.32, 2.77, 2.96], [7.12, 4.25, 3.42], [7.14, 1.61, 3.95], [4.94, 3.08, 4.46], [9.33, 4.54, 4.98], [7.14, 6.0, 5.5], [7.13, 3.36, 5.97], [7.14, 0.74, 6.51], [9.34, 6.31, 7.0], [9.33, 3.66, 7.49], [7.14, 5.12, 8.04], [7.14, 2.49, 8.53], [4.98, 3.95, 9.1], [9.34, 5.43, 9.52], [9.32, 2.77, 10.04], [7.16, 4.25, 10.63], [7.12, 1.65, 11.04], [9.2, 7.01, 11.62], [9.43, 4.53, 11.94], [7.96, 2.96, 13.2], [8.16, 5.74, 13.79], [10.45, 4.26, 14.32], [5.99, 2.82, 14.8], [6.02, 5.42, 15.31], [8.21, 3.97, 15.8], [8.2, 6.6, 16.33], [10.4, 5.13, 16.86], [6.01, 3.67, 17.37], [8.21, 2.22, 17.88], [8.21, 4.85, 18.37], [8.21, 7.48, 18.88], [6.02, 1.9, 19.39], [6.02, 4.54, 19.89], [8.22, 3.08, 20.42], [8.22, 5.72, 20.92], [10.4, 4.25, 21.45], [6.02, 2.78, 21.92], [6.03, 5.44, 22.44], [7.14, 9.54, 2.44], [7.13, 6.88, 2.96], [4.93, 8.35, 3.42], [4.94, 5.72, 3.96], [2.75, 7.18, 4.45], [7.14, 8.64, 4.99], [4.95, 10.1, 5.49], [4.94, 7.46, 5.98], [4.95, 4.83, 6.53], [7.13, 10.42, 7.0], [7.13, 7.77, 7.51], [4.95, 9.23, 8.03], [4.94, 6.58, 8.54], [2.76, 8.06, 9.04], [7.14, 9.55, 9.55], [7.13, 6.88, 10.06], [4.97, 8.35, 10.56], [4.98, 5.71, 11.14], [7.16, 11.31, 11.89], [7.18, 8.67, 11.97], [3.93, 8.63, 12.96], [5.88, 6.84, 13.16], [6.0, 9.89, 13.84], [8.24, 8.36, 14.32], [3.84, 6.87, 14.83], [3.83, 9.54, 15.36], [6.03, 8.07, 15.81], [6.0, 10.72, 16.36], [8.2, 9.25, 16.84], [3.82, 7.77, 17.38], [6.01, 6.31, 17.86], [6.02, 8.96, 18.37], [6.02, 11.58, 18.91], [3.83, 6.0, 19.39], [3.83, 8.65, 19.89], [6.03, 7.18, 20.4], [6.02, 9.82, 20.92], [8.21, 8.35, 21.45], [3.83, 6.88, 21.92], [3.84, 9.54, 22.44], [2.84, 4.56, 11.93]], "top_of_the_easiest_route_A": [[2.66, 3.67, 0.52], [0.66, 5.29, 0.85], [0.54, 2.43, 1.38], [-1.68, 3.95, 1.9], [1.61, 3.95, 22.97], [1.64, 6.53, 23.5], [-0.44, 1.18, 24.03], [-0.63, 3.67, 24.35], [9.25, 3.67, 0.52], [7.24, 5.29, 0.85], [7.12, 2.43, 1.38], [4.9, 3.95, 1.9], [8.19, 3.95, 22.97], [8.22, 6.53, 23.5], [6.14, 1.18, 24.03], [5.96, 3.67, 24.35], [7.05, 7.78, 0.52], [5.04, 9.39, 0.85], [4.93, 6.53, 1.38], [2.71, 8.06, 1.9], [6.0, 8.06, 22.97], [6.02, 10.64, 23.5], [3.95, 5.29, 24.03], [3.76, 7.78, 24.35], [2.74, 5.43, 2.43], [2.72, 2.77, 2.95], [0.52, 4.23, 3.42], [0.53, 1.6, 3.94], [-1.66, 3.05, 4.46], [2.72, 4.52, 4.98], [0.53, 5.98, 5.49], [0.51, 3.34, 5.98], [0.51, 0.71, 6.5], [2.71, 6.28, 7.0], [2.69, 3.63, 7.5], [0.51, 5.08, 8.04], [0.49, 2.45, 8.55], [-1.69, 3.91, 9.04], [2.71, 5.41, 9.54], [2.66, 2.74, 10.06], [0.5, 4.22, 10.68], [0.43, 1.57, 11.09], [2.78, 4.54, 11.96], [1.34, 2.94, 13.17], [1.7, 5.84, 13.82], [3.97, 4.31, 14.28], [-0.53, 2.87, 14.85], [-0.49, 5.48, 15.43], [1.71, 4.0, 15.79], [1.69, 6.64, 16.36], [3.88, 5.15, 16.86], [-0.51, 3.7, 17.4], [1.69, 2.25, 17.88], [1.68, 4.88, 18.38], [1.67, 7.51, 18.91], [-0.52, 1.93, 19.4], [-0.52, 4.56, 19.91], [1.67, 3.1, 20.42], [1.66, 5.74, 20.93], [3.84, 4.26, 21.46], [-0.55, 2.78, 21.92], [-0.54, 5.45, 22.45], [9.32, 5.43, 2.43], [9.31, 2.76, 2.95], [7.1, 4.23, 3.41], [7.12, 1.6, 3.95], [4.92, 3.06, 4.45], [9.3, 4.51, 4.97], [7.11, 5.97, 5.48], [7.1, 3.34, 5.95], [7.11, 0.7, 6.5], [9.29, 6.28, 7.01], [9.28, 3.64, 7.51], [7.09, 5.11, 8.01], [7.08, 2.46, 8.47], [4.88, 3.92, 9.03], [9.26, 5.39, 9.59], [9.29, 2.72, 10.09], [7.11, 4.19, 10.49], [7.01, 1.58, 10.89], [9.29, 7.14, 11.79], [9.24, 4.35, 12.07], [6.4, 4.43, 12.94], [8.18, 1.54, 12.94], [8.29, 5.86, 13.88], [10.49, 4.3, 14.34], [6.12, 2.77, 14.82], [6.1, 5.45, 15.37], [8.28, 4.0, 15.84], [8.26, 6.65, 16.37], [10.45, 5.18, 16.86], [6.06, 3.69, 17.38], [8.25, 2.25, 17.91], [8.26, 4.88, 18.38], [8.25, 7.5, 18.92], [6.06, 1.92, 19.4], [6.05, 4.56, 19.9], [8.25, 3.1, 20.43], [8.24, 5.73, 20.93], [10.42, 4.26, 21.46], [6.04, 2.79, 21.92], [6.04, 5.44, 22.44], [7.13, 9.53, 2.43], [7.11, 6.87, 2.95], [4.91, 8.34, 3.42], [4.92, 5.7, 3.95], [2.72, 7.17, 4.46], [7.11, 8.62, 4.98], [4.91, 10.08, 5.48], [4.9, 7.44, 5.98], [4.9, 4.82, 6.5], [7.08, 10.39, 6.97], [7.09, 7.74, 7.5], [4.87, 9.2, 8.01], [4.91, 6.55, 8.54], [2.69, 8.03, 9.06], [7.04, 9.5, 9.49], [7.11, 6.84, 10.09], [4.89, 8.3, 10.56], [4.94, 5.69, 11.11], [7.01, 11.16, 11.6], [7.13, 8.65, 11.94], [3.93, 8.64, 12.96], [5.9, 6.92, 13.22], [6.02, 9.97, 13.8], [8.35, 8.44, 14.26], [3.88, 6.92, 14.87], [3.88, 9.61, 15.35], [6.1, 8.11, 15.79], [6.08, 10.74, 16.34], [8.27, 9.27, 16.86], [3.88, 7.81, 17.38], [6.06, 6.35, 17.89], [6.07, 8.98, 18.37], [6.06, 11.6, 18.91], [3.87, 6.03, 19.39], [3.86, 8.67, 19.9], [6.05, 7.2, 20.42], [6.05, 9.84, 20.93], [8.23, 8.36, 21.47], [3.84, 6.89, 21.92], [3.85, 9.55, 22.44], [2.62, 7.02, 11.58]]}, "notes_on_the_results": {"doubts": ["For Ru as an interstitial, or on a site beside an interstitial Rh atom, at the boundary: its highest hop along [1-45] moves 3 atoms at once, by 6.7 Å in all, in a cell only 8.5 Å wide, so its barrier may depend on that width.", "For Ru in place of Rh, with one Rh vacancy, in the perfect crystal: the final single point at its highest point in any direction is magnetic, which lowers it by 0.15 eV in r²SCAN, and it wasn't relaxed in that state."]}, "run_times": ["search for forms and paths on the learned potential PET-MAD, 18 runs (107 to 145 atoms): 2 to 3,655 s each on 8 vCPUs (AMD EPYC, Intel Xeon).", "search for forms and paths on the learned potential PET-MAD, 2 runs (143 to 145 atoms): 1,536 to 2,053 s each on 16 vCPUs (AMD EPYC, Intel Xeon).", "force constants on the learned potential PET-MAD, from which DFT's optimiser starts, 19 runs (143 to 145 atoms): 54 to 182 s each on 8 vCPUs (AMD EPYC, Intel Xeon).", "r²SCAN relaxations of forms, paths and saddles in the DFT code, 23 runs (143 to 145 atoms): 14 to 119 s each on one H100.", "r²SCAN single point, with a search for lower electronic states, in the DFT code, 25 runs (143 to 145 atoms): 46 to 87 s each on one H100.", "PBEsol stresses of the perfect crystal, for its lattice, in the DFT code (1 atoms): 6 s on 16 vCPUs (AMD EPYC).", "PBEsol single point, with a search for lower electronic states, in the DFT code, 11 runs (143 to 145 atoms): 24 to 35 s each on one H100.", "RPBE stresses of the perfect crystal, for its lattice, in the DFT code (1 atoms): 5 s on 16 vCPUs (AMD EPYC).", "RPBE single point, with a search for lower electronic states, in the DFT code, 11 runs (143 to 145 atoms): 26 to 60 s each on one H100.", "r²SCAN single point, with a search for lower electronic states, in the DFT code, 2 runs (108 to 144 atoms): 39 to 45 s each on one H200.", "PBEsol single point, with a search for lower electronic states, in the DFT code (144 atoms): 28 s on one H200.", "RPBE single point, with a search for lower electronic states, in the DFT code (144 atoms): 24 s on one H200.", "r²SCAN relaxations of forms, paths and saddles in the DFT code, 6 runs (107 to 108 atoms): 170 to 867 s each on 8 vCPUs (AMD EPYC, Intel Xeon).", "r²SCAN single point, with a search for lower electronic states, in the DFT code, 6 runs (107 to 108 atoms): 379 to 573 s each on 16 vCPUs (AMD EPYC, Intel Xeon).", "PBEsol single point, with a search for lower electronic states, in the DFT code, 5 runs (107 to 108 atoms): 139 to 651 s each on 8 vCPUs (AMD EPYC, Intel Xeon).", "RPBE single point, with a search for lower electronic states, in the DFT code, 5 runs (107 to 108 atoms): 259 to 715 s each on 8 vCPUs (AMD EPYC, Intel Xeon)."]}